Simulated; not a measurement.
{"material": "Fm-3m PbSe(111) on P31c Si₃N₄(10-10)", "family": "junctions of semiconductors and insulators", "design": {"substrate": "Si3N4 P31c", "film": "PbSe", "fit": 1}, "method": "One abrupt interface between two stoichiometric slabs in vacuum, at 0 K, with the film strained to the substrate. Indices are on the axes of each space group's standard setting. Each crystal was relaxed beforehand in r²SCAN+rVV10 in VASP. The learned potential PET-MAD ranked its faces and endings, and with D3 chose the arrangement, and but for magnetic metals and some other magnets set the film's thinning and inner displacements and each slab's far face, which DFT holds as they are. r²SCAN+rVV10 in our DFT code (PAW, 480 eV, dipole correction) relaxed up to 6 Å on each side of the interface, and the same atoms of each slab alone, for up to three pairs of endings. The values are those of the pair with the highest work of separation less the cost of its two cuts, which is the potential's less what the bare slabs gain in DFT. Band edges are those of the unstrained bulk crystals in HSE06, plus any spin–orbit shift, lined up by the atoms' potentials in each slab's middle, and followed to the interface along any field there. The spin–orbit shifts of PbSe are HSE06's own, on that build. They're how far the whole zone's edges move, against the mean potential, when the coupling is turned on.", "check_against_measurements": {"summary": "The valence offsets were compared with published measurements on 103 pairs, whatever face was measured, and the conduction offsets on 40, many of them derived from measured gaps. They were 0.91 and 0.93 eV off (root mean square). Half of the valence offsets were within 0.38 eV, but 19 missed by over 1 eV, and the worst by 3.9 eV. Sorted afterwards, those with a face that is said to be made neutral by a partly filled plane, or with a warning of a field, did no better than predicting no change, and those with a gap of over 6 eV were about 1.2 eV off. The work and the dipole are unchecked. About a fifth of the library was added after this comparison: most of its magnets, ordered alloys and semimetals, every crystal of over 24 atoms, and those with Pr, Nd or a noble gas.", "properties": {"valence offset": {"bar": "missed, with a mean error in a change of 0.92 eV, against a bar of 0.35 and 1.76 for predicting no change", "least_change_taken_as_resolved": "0.95 eV"}, "conduction offset": {"bar": "missed, with a mean error in a change of 0.70 eV, against a bar of 0.35 and 1.42 for predicting no change", "least_change_taken_as_resolved": "0.95 eV"}}}, "known_limit": "Our DFT code often warns that a k-mesh, which is shifted off Γ, lacks the crystal's symmetry. For 107 bulk crystals with that warning, the HSE06 gaps were within 0.1 eV of VASP's. Its effect on the slabs is untested.", "warnings": ["Only those faces of Si₃N₄ that have small cells were tried, so it may have one of lower energy.", "Nothing tests how far the two crystals would react in time, or whether this interface could be grown. Other faces, endings or oxygen contents can give very different values."], "caution": "Some of these results are doubtful; see the notes after them.", "substrate": {"formula": "Si3N4", "space_group": "P31c", "lattice_lengths_A": [7.744, 7.744, 5.614], "face": "(10-10)", "cells_in_the_ending": 1, "outer_planes_before_relaxing": "Si, SiN at 0.7 Å, N₄ at 1.2 Å, Si at 1.7 Å (the cut goes through a plane of Si₂, and leaves it partly filled, with Si)", "on_the_relaxed_bare_face": "each element's outermost atom lies at a depth of 0.0 Å for Si and 0.1 Å for N", "hse06_gap_eV": 6.14, "r2scan_rvv10_gap_without_spin_orbit_coupling_eV": 5.31, "spin_orbit_coupling_included": false, "bare_ionisation_energy_eV": 6.67, "bare_electron_affinity_eV": 0.52}, "film": {"formula": "PbSe", "space_group": "Fm-3m", "lattice_lengths_A": [6.145, 6.145, 6.145], "face": "(111)", "cells_in_the_ending": 2, "outer_planes_before_relaxing": "Pb, Se₂ at 1.8 Å", "on_the_relaxed_bare_face": "each element's outermost atom lies at a depth of 0.0 Å for Pb and 1.3 Å for Se", "note": "The lattice lengths are the unstrained crystal's, and the bare levels the strained film's.", "hse06_gap_eV": 0.15, "r2scan_rvv10_gap_without_spin_orbit_coupling_eV": 0.57, "spin_orbit_coupling_included": true, "bare_ionisation_energy_eV": 4.1, "bare_electron_affinity_eV": 3.95}, "fit": "8 cells of PbSe(111) on 3 of Si₃N₄(10-10), with [11-2] along [1-210], in 130.4 Å² and 364 atoms; the film is strained by +2.9% and −3.1% in the plane and +0.4% along its normal", "values": {"valence_offset_eV": 1.35, "conduction_offset_eV": -4.63, "work_of_separation_J_per_m2": 1.6, "shortest_distance_across_A": 2.22, "interface_dipole_eV": -1.21, "alignment": "straddling (type I), with the lower conduction edge in PbSe and the higher valence edge in PbSe"}, "standard_errors": {}, "definitions": {"valence_offset_eV": "The film's valence edge less the substrate's.", "conduction_offset_eV": "The film's conduction edge less the substrate's.", "work_of_separation_J_per_m2": "The energy to part the interface into two relaxed slabs, with the film still strained.", "shortest_distance_across_A": "The shortest distance between an atom of the substrate and one of the film.", "interface_dipole_eV": "How far joining raises the film's levels against the substrate's, from where a common vacuum level puts them."}, "search": ["the learned potential PET-MAD, with D3's dispersion, relaxed 32 placings of 2 pairs of endings, and has a work of separation of 1.67 J/m² for this one", "Si₃N₄ ends, before relaxing and in one cell of its face, in Si, SiN at 0.7 Å, N₄ at 1.2 Å, Si at 1.7 Å (the cut goes through a plane of Si₂, and leaves it partly filled, with Si)", "PbSe(111) is made neutral by a partly filled outer plane, and ends, before relaxing and in 2 cells of its face, in Pb, Se₂ at 1.8 Å"], "other_endings": ["in the same DFT with Si₃N₄ ending in N₂, Si₂N at 0.5 Å, Si at 1.1 Å, Si at 1.7 Å (the cut goes through a plane of N₄, and leaves it partly filled, with N₂), which ranks 1.55 J/m² behind: valence offset +2.70 eV, conduction offset −3.29 eV, dipole −1.64 eV and work of separation 0.28 J/m², with a bare ionisation energy of 8.44 eV for Si₃N₄ and Pb–N nearest across (its joined cell's furthest atom, of N, moved 1.25 Å; less sure, for next to no gap in the joined cell, a rearranged joined cell and a rearranged bare slab)"], "bonding": "shortest distance across 2.22 Å (Pb–N, the film's atom first); contacts within 1.17 times their covalent radii and 0.7 Å of both atoms' shortest: Pb–N 5.4 per nm² at 2.22–2.48 Å, Se–Si 4.6 per nm² at 2.24–2.48 Å, Pb–Si 0.8 per nm² at 2.95 Å", "structure": {"cell_A": [[0.0, 7.744, 0.0], [-16.841, 0.0, 0.0], [0.0, 0.0, 57.6]], "symbols": "Si Si N N N N N Si Si Si Si N N N N N N Si Si Si Si N N N N N Si Si Si Si N N N N N Si Si Si Si N N N N N N Si Si Si Si N N N N N Si Si Si Si N N N N N Si Si Si Si N N N N N N Si Si Si Si N N N N N Si Si Si Si N N N N N Si Si Si Si N N N N N N Si Si Si Si N N N N N Si Si Si Si N N N N N Si Si Si Si N N N N N N Si Si Si Si N N N N N Si Si Si Si N N N N N Si Si Si Si N N N N N N Si Si Si Si N N N N N Si Si Si Si N N N N N Si Si Si Si N N N N N N Si Si Si Si N N N N N Si Si Si Si N N N N N Si Si Si Si N N N N N N Si Si Si Si N N N N N Si Si Si Si N N N N N Si Si Si Si N N N N N N Si Si Si Si N N N N N Si Si Pb Se Se Pb Pb Se Se Pb Pb Se Se Pb Pb Se Se Pb Pb Se Se Pb Pb Se Se Pb Pb Se Se Pb Pb Se Se Pb Pb Se Se Pb Pb Se Se Pb Pb Se Se Pb Pb Se Se Pb Pb Se Se Pb Pb Se Se Pb Pb Se Se Pb Pb Se Se Pb Pb Se Se Pb Pb Se Se Pb Pb Se Se Pb Pb Se Se Pb Pb Se Se Pb Pb Se Se Pb Pb Se Se Pb Pb Se Se Pb Pb Se Se Pb Pb Se Se Pb Pb Se Se Pb Pb Se Se Pb", "substrate_atoms": 252, "positions_from_the_learned_potential_A": [[-5.66, 0.75, 6.6], [-8.59, 2.34, 7.22], [-9.63, 1.05, 6.74], [-6.95, 1.63, 7.07], [-9.04, 3.83, 6.88], [-11.15, 6.88, 7.09], [-8.28, 6.31, 7.45], [-9.55, 7.31, 7.7], [-6.77, 6.42, 8.21], [-6.82, 1.58, 8.89], [-8.57, 4.72, 8.19], [-6.88, 4.86, 8.89], [-8.33, 2.3, 9.04], [-9.64, 7.73, 9.37], [-6.77, 7.7, 9.38], [-11.06, 2.43, 9.38], [-9.76, 4.97, 9.5], [-5.64, 4.11, 9.82], [-9.63, 1.61, 9.9], [-9.61, 6.41, 10.45], [-6.79, 7.4, 11.06], [-11.0, 6.51, 11.48], [-8.21, 6.5, 11.45], [-5.93, 3.87, 11.55], [-9.7, 1.69, 11.62], [-6.89, 1.16, 11.93], [-5.61, 2.3, 12.2], [-5.61, 5.22, 12.58], [-8.42, 1.35, 12.75], [-8.42, 6.17, 13.13], [-9.7, 5.03, 13.4], [-6.89, 5.56, 13.71], [-8.74, 7.74, 13.78], [-11.01, 2.66, 13.89], [-8.2, 2.63, 13.91], [-9.59, 3.56, 14.32], [-6.78, 2.56, 14.9], [-6.78, 5.5, 15.44], [-8.42, 0.22, 15.47], [-6.89, 1.03, 15.71], [-8.2, 6.32, 16.0], [-9.58, 3.87, 16.02], [-6.78, 3.87, 16.02], [-11.01, 6.32, 16.04], [-9.7, 1.03, 16.32], [-5.61, 0.22, 16.57], [-9.59, 5.5, 16.6], [-9.59, 2.56, 17.14], [-6.78, 3.56, 17.72], [-11.01, 2.63, 18.13], [-8.2, 2.66, 18.15], [-5.93, 0.0, 18.26], [-9.7, 5.56, 18.33], [-6.89, 5.03, 18.64], [-5.61, 6.17, 18.91], [-5.61, 1.35, 19.29], [-8.42, 5.22, 19.46], [-8.42, 2.3, 19.84], [-9.7, 1.16, 20.11], [-6.9, 1.68, 20.41], [-8.72, 3.88, 20.52], [-10.99, 6.51, 20.59], [-8.19, 6.49, 20.63], [-9.58, 7.43, 21.04], [-6.77, 6.43, 21.62], [-6.8, 1.65, 22.14], [-8.41, 4.11, 22.22], [-6.89, 4.94, 22.54], [-8.21, 2.46, 22.75], [-9.59, 0.0, 22.73], [-6.78, 0.01, 22.71], [-11.0, 2.5, 22.73], [-9.63, 4.91, 23.18], [-5.6, 4.13, 23.4], [-9.63, 1.63, 23.29], [-9.65, 6.48, 23.95], [-6.71, 7.37, 24.4], [-11.09, 6.47, 24.8], [-8.31, 6.89, 25.05], [-5.91, 3.75, 25.12], [-9.75, 1.61, 25.07], [-6.83, 1.11, 25.28], [-5.52, 2.14, 25.52], [-8.43, 0.81, 25.84], [-0.04, 0.75, 6.6], [-2.97, 2.34, 7.22], [-4.02, 1.05, 6.74], [-1.34, 1.63, 7.07], [-3.43, 3.83, 6.88], [-5.53, 6.88, 7.09], [-2.66, 6.31, 7.45], [-3.93, 7.31, 7.7], [-1.16, 6.42, 8.21], [-1.21, 1.58, 8.89], [-2.96, 4.72, 8.19], [-1.27, 4.86, 8.89], [-2.72, 2.3, 9.04], [-4.03, 7.73, 9.37], [-1.15, 7.7, 9.38], [-5.45, 2.43, 9.38], [-4.15, 4.97, 9.5], [-0.03, 4.11, 9.82], [-4.01, 1.61, 9.9], [-4.0, 6.41, 10.45], [-1.17, 7.4, 11.06], [-5.39, 6.51, 11.48], [-2.6, 6.5, 11.45], [-0.32, 3.87, 11.55], [-4.08, 1.69, 11.62], [-1.28, 1.16, 11.93], [-0.0, 2.3, 12.2], [-0.0, 5.22, 12.58], [-2.81, 1.35, 12.75], [-2.81, 6.17, 13.13], [-4.08, 5.03, 13.4], [-1.28, 5.56, 13.71], [-3.12, 7.74, 13.78], [-5.4, 2.66, 13.89], [-2.59, 2.63, 13.91], [-3.97, 3.56, 14.32], [-1.17, 2.56, 14.9], [-1.17, 5.5, 15.44], [-2.81, 0.22, 15.47], [-1.28, 1.03, 15.71], [-2.59, 6.32, 16.0], [-3.97, 3.87, 16.02], [-1.16, 3.87, 16.02], [-5.4, 6.32, 16.04], [-4.08, 1.03, 16.32], [-0.0, 0.22, 16.57], [-3.97, 5.5, 16.6], [-3.97, 2.56, 17.14], [-1.17, 3.56, 17.72], [-5.4, 2.63, 18.13], [-2.59, 2.66, 18.15], [-0.32, 0.0, 18.26], [-4.08, 5.56, 18.33], [-1.28, 5.03, 18.64], [-0.0, 6.17, 18.91], [-0.0, 1.35, 19.29], [-2.81, 5.22, 19.46], [-2.81, 2.3, 19.84], [-4.08, 1.16, 20.11], [-1.27, 1.69, 20.4], [-3.13, 3.88, 20.5], [-5.39, 6.5, 20.58], [-2.56, 6.49, 20.6], [-3.96, 7.4, 20.96], [-1.14, 6.43, 21.62], [-1.14, 1.64, 22.13], [-2.78, 4.12, 22.18], [-1.27, 4.93, 22.5], [-2.58, 2.46, 22.64], [-3.99, 0.01, 22.6], [-1.17, 0.02, 22.72], [-5.42, 2.54, 22.66], [-4.03, 4.9, 23.13], [-0.0, 4.11, 23.43], [-4.01, 1.65, 23.06], [-4.02, 6.52, 23.8], [-1.14, 7.4, 24.42], [-5.38, 6.46, 24.78], [-2.76, 6.92, 24.94], [-0.33, 3.77, 25.09], [-4.08, 1.65, 24.76], [-1.3, 1.09, 25.41], [-0.04, 2.21, 25.66], [-2.95, 0.79, 25.69], [-11.27, 0.75, 6.6], [-14.2, 2.34, 7.22], [-15.24, 1.05, 6.74], [-12.57, 1.63, 7.07], [-14.65, 3.83, 6.88], [-16.76, 6.88, 7.09], [-13.89, 6.31, 7.45], [-15.16, 7.31, 7.7], [-12.39, 6.42, 8.21], [-12.43, 1.58, 8.89], [-14.18, 4.72, 8.19], [-12.49, 4.86, 8.89], [-13.95, 2.3, 9.04], [-15.26, 7.73, 9.37], [-12.38, 7.7, 9.38], [-16.67, 2.43, 9.38], [-15.37, 4.97, 9.5], [-11.26, 4.11, 9.82], [-15.24, 1.61, 9.9], [-15.22, 6.41, 10.45], [-12.4, 7.4, 11.06], [-16.62, 6.51, 11.48], [-13.82, 6.5, 11.45], [-11.54, 3.87, 11.55], [-15.31, 1.69, 11.62], [-12.5, 1.16, 11.93], [-11.23, 2.3, 12.2], [-11.23, 5.22, 12.58], [-14.04, 1.35, 12.75], [-14.04, 6.17, 13.13], [-15.31, 5.03, 13.4], [-12.5, 5.56, 13.71], [-14.35, 7.74, 13.78], [-16.62, 2.66, 13.89], [-13.82, 2.63, 13.91], [-15.2, 3.56, 14.32], [-12.39, 2.56, 14.9], [-12.39, 5.5, 15.44], [-14.04, 0.22, 15.47], [-12.5, 1.03, 15.71], [-13.82, 6.32, 16.0], [-15.2, 3.87, 16.02], [-12.39, 3.87, 16.02], [-16.62, 6.32, 16.04], [-15.31, 1.03, 16.32], [-11.23, 0.22, 16.57], [-15.2, 5.5, 16.6], [-15.2, 2.56, 17.14], [-12.39, 3.56, 17.72], [-16.62, 2.63, 18.13], [-13.82, 2.66, 18.15], [-11.54, 0.0, 18.26], [-15.31, 5.56, 18.33], [-12.5, 5.03, 18.64], [-11.23, 6.17, 18.91], [-11.23, 1.35, 19.29], [-14.04, 5.22, 19.46], [-14.04, 2.3, 19.84], [-15.31, 1.16, 20.11], [-12.5, 1.71, 20.4], [-14.35, 3.88, 20.5], [-16.61, 6.52, 20.59], [-13.8, 6.5, 20.6], [-15.19, 7.43, 21.01], [-12.38, 6.42, 21.59], [-12.39, 1.67, 22.13], [-14.03, 4.1, 22.2], [-12.5, 4.92, 22.48], [-13.82, 2.45, 22.72], [-15.22, 0.02, 22.68], [-12.38, 0.03, 22.64], [-16.63, 2.49, 22.76], [-15.29, 4.89, 23.1], [-11.22, 4.13, 23.41], [-15.23, 1.63, 23.28], [-15.25, 6.45, 23.83], [-12.36, 7.41, 24.3], [-16.64, 6.5, 24.78], [-13.91, 6.8, 24.86], [-11.57, 3.74, 25.03], [-15.36, 1.56, 25.05], [-12.56, 1.07, 25.28], [-11.33, 2.2, 25.65], [-14.14, 0.58, 25.76], [-10.18, 4.05, 51.0], [-10.19, 6.34, 49.45], [-12.29, 2.73, 49.62], [-10.18, 1.23, 47.67], [-12.29, 5.15, 47.76], [-10.19, 3.67, 45.88], [-12.29, 7.71, 45.98], [-10.18, 6.25, 44.14], [-12.29, 2.38, 44.14], [-10.18, 1.09, 42.36], [-12.29, 4.96, 42.36], [-10.18, 3.67, 40.58], [-12.29, 7.54, 40.58], [-10.18, 6.25, 38.8], [-12.29, 2.38, 38.8], [-10.18, 1.09, 37.02], [-12.29, 4.96, 37.02], [-10.18, 3.67, 35.24], [-12.29, 7.54, 35.24], [-10.18, 6.25, 33.46], [-12.29, 2.38, 33.46], [-10.17, 0.98, 31.76], [-12.3, 4.85, 31.59], [-10.1, 3.66, 29.84], [-12.06, 7.6, 29.7], [-10.03, 6.06, 28.29], [-11.78, 2.38, 27.94], [-12.26, 5.27, 26.48], [-14.39, 4.05, 51.0], [-14.4, 6.34, 49.45], [-16.5, 2.73, 49.62], [-14.39, 1.23, 47.67], [-16.5, 5.15, 47.76], [-14.4, 3.67, 45.88], [-16.5, 7.71, 45.98], [-14.39, 6.25, 44.14], [-16.5, 2.38, 44.14], [-14.39, 1.09, 42.36], [-16.5, 4.96, 42.36], [-14.39, 3.67, 40.58], [-16.5, 7.54, 40.58], [-14.39, 6.25, 38.8], [-16.5, 2.38, 38.8], [-14.39, 1.09, 37.02], [-16.5, 4.96, 37.02], [-14.39, 3.67, 35.24], [-16.5, 7.54, 35.24], [-14.39, 6.25, 33.46], [-16.5, 2.38, 33.46], [-14.38, 1.16, 31.64], [-16.51, 4.77, 31.48], [-14.38, 3.42, 29.86], [-16.68, 7.64, 29.77], [-14.39, 7.7, 27.9], [-16.8, 2.36, 28.02], [-16.31, 5.24, 26.63], [-1.76, 4.05, 51.0], [-1.77, 6.34, 49.45], [-3.86, 2.73, 49.62], [-1.76, 1.23, 47.67], [-3.87, 5.15, 47.76], [-1.76, 3.67, 45.88], [-3.87, 7.71, 45.98], [-1.76, 6.25, 44.14], [-3.87, 2.38, 44.14], [-1.76, 1.09, 42.36], [-3.87, 4.96, 42.36], [-1.76, 3.67, 40.58], [-3.87, 7.54, 40.58], [-1.76, 6.25, 38.8], [-3.87, 2.38, 38.8], [-1.76, 1.09, 37.02], [-3.87, 4.96, 37.02], [-1.76, 3.67, 35.24], [-3.87, 7.54, 35.24], [-1.76, 6.25, 33.46], [-3.87, 2.38, 33.46], [-1.86, 0.97, 31.68], [-3.95, 4.9, 31.67], [-1.82, 3.77, 29.74], [-3.94, 7.37, 29.96], [-1.78, 6.2, 28.21], [-4.19, 1.6, 27.54], [-4.22, 5.05, 26.35], [-5.97, 4.05, 51.0], [-5.98, 6.34, 49.45], [-8.08, 2.73, 49.62], [-5.97, 1.23, 47.67], [-8.08, 5.15, 47.76], [-5.98, 3.67, 45.88], [-8.08, 7.71, 45.98], [-5.97, 6.25, 44.14], [-8.08, 2.38, 44.14], [-5.97, 1.09, 42.36], [-8.08, 4.96, 42.36], [-5.97, 3.67, 40.58], [-8.08, 7.54, 40.58], [-5.97, 6.25, 38.8], [-8.08, 2.38, 38.8], [-5.97, 1.09, 37.02], [-8.08, 4.96, 37.02], [-5.97, 3.67, 35.24], [-8.08, 7.54, 35.24], [-5.97, 6.25, 33.46], [-8.08, 2.38, 33.46], [-5.93, 1.0, 31.79], [-7.95, 4.84, 31.76], [-6.02, 3.6, 30.02], [-8.09, 7.42, 29.95], [-6.22, 5.83, 28.19], [-8.2, 1.76, 27.94], [-7.99, 4.58, 26.21]], "relaxed_positions_A": [[-5.66, 0.75, 6.6], [-8.59, 2.34, 7.22], [-9.63, 1.05, 6.74], [-6.95, 1.63, 7.07], [-9.04, 3.83, 6.88], [-11.15, 6.88, 7.09], [-8.28, 6.31, 7.45], [-9.55, 7.31, 7.7], [-6.77, 6.42, 8.21], [-6.82, 1.58, 8.89], [-8.57, 4.72, 8.19], [-6.88, 4.86, 8.89], [-8.33, 2.3, 9.04], [-9.64, 7.73, 9.37], [-6.77, 7.7, 9.38], [-11.06, 2.43, 9.38], [-9.76, 4.97, 9.5], [-5.64, 4.11, 9.82], [-9.63, 1.61, 9.9], [-9.61, 6.41, 10.45], [-6.79, 7.4, 11.06], [-11.0, 6.51, 11.48], [-8.21, 6.5, 11.45], [-5.93, 3.87, 11.55], [-9.7, 1.69, 11.62], [-6.89, 1.16, 11.93], [-5.61, 2.3, 12.2], [-5.61, 5.22, 12.58], [-8.42, 1.35, 12.75], [-8.42, 6.17, 13.13], [-9.7, 5.03, 13.4], [-6.89, 5.56, 13.71], [-8.74, 7.74, 13.78], [-11.01, 2.66, 13.89], [-8.2, 2.63, 13.91], [-9.59, 3.56, 14.32], [-6.78, 2.56, 14.9], [-6.78, 5.5, 15.44], [-8.42, 0.22, 15.47], [-6.89, 1.03, 15.71], [-8.2, 6.32, 16.0], [-9.58, 3.87, 16.02], [-6.78, 3.87, 16.02], [-11.01, 6.32, 16.04], [-9.7, 1.03, 16.32], [-5.61, 0.22, 16.57], [-9.59, 5.5, 16.6], [-9.59, 2.56, 17.14], [-6.78, 3.56, 17.72], [-11.01, 2.63, 18.13], [-8.2, 2.66, 18.15], [-5.93, 0.0, 18.26], [-9.7, 5.56, 18.33], [-6.89, 5.03, 18.64], [-5.61, 6.17, 18.91], [-5.61, 1.35, 19.29], [-8.42, 5.22, 19.46], [-8.42, 2.3, 19.84], [-9.7, 1.16, 20.11], [-6.9, 1.68, 20.41], [-8.71, 3.88, 20.52], [-10.99, 6.51, 20.59], [-8.2, 6.49, 20.63], [-9.58, 7.43, 21.04], [-6.78, 6.43, 21.62], [-6.8, 1.65, 22.15], [-8.42, 4.11, 22.22], [-6.9, 4.94, 22.55], [-8.22, 2.46, 22.76], [-9.59, 0.0, 22.74], [-6.78, 0.01, 22.72], [-11.01, 2.5, 22.75], [-9.64, 4.9, 23.18], [-5.6, 4.13, 23.41], [-9.63, 1.63, 23.3], [-9.66, 6.48, 23.96], [-6.71, 7.37, 24.41], [-11.1, 6.46, 24.81], [-8.31, 6.89, 25.06], [-5.91, 3.75, 25.13], [-9.75, 1.6, 25.08], [-6.83, 1.11, 25.3], [-5.52, 2.14, 25.54], [-8.43, 0.81, 25.86], [-0.04, 0.75, 6.6], [-2.97, 2.34, 7.22], [-4.02, 1.05, 6.74], [-1.34, 1.63, 7.07], [-3.43, 3.83, 6.88], [-5.53, 6.88, 7.09], [-2.66, 6.31, 7.45], [-3.93, 7.31, 7.7], [-1.16, 6.42, 8.21], [-1.21, 1.58, 8.89], [-2.96, 4.72, 8.19], [-1.27, 4.86, 8.89], [-2.72, 2.3, 9.04], [-4.03, 7.73, 9.37], [-1.15, 7.7, 9.38], [-5.45, 2.43, 9.38], [-4.15, 4.97, 9.5], [-0.03, 4.11, 9.82], [-4.01, 1.61, 9.9], [-4.0, 6.41, 10.45], [-1.17, 7.4, 11.06], [-5.39, 6.51, 11.48], [-2.6, 6.5, 11.45], [-0.32, 3.87, 11.55], [-4.08, 1.69, 11.62], [-1.28, 1.16, 11.93], [-0.0, 2.3, 12.2], [-0.0, 5.22, 12.58], [-2.81, 1.35, 12.75], [-2.81, 6.17, 13.13], [-4.08, 5.03, 13.4], [-1.28, 5.56, 13.71], [-3.12, 7.74, 13.78], [-5.4, 2.66, 13.89], [-2.59, 2.63, 13.91], [-3.97, 3.56, 14.32], [-1.17, 2.56, 14.9], [-1.17, 5.5, 15.44], [-2.81, 0.22, 15.47], [-1.28, 1.03, 15.71], [-2.59, 6.32, 16.0], [-3.97, 3.87, 16.02], [-1.16, 3.87, 16.02], [-5.4, 6.32, 16.04], [-4.08, 1.03, 16.32], [-0.0, 0.22, 16.57], [-3.97, 5.5, 16.6], [-3.97, 2.56, 17.14], [-1.17, 3.56, 17.72], [-5.4, 2.63, 18.13], [-2.59, 2.66, 18.15], [-0.32, 0.0, 18.26], [-4.08, 5.56, 18.33], [-1.28, 5.03, 18.64], [-0.0, 6.17, 18.91], [-0.0, 1.35, 19.29], [-2.81, 5.22, 19.46], [-2.81, 2.3, 19.84], [-4.08, 1.16, 20.11], [-1.27, 1.69, 20.41], [-3.12, 3.88, 20.5], [-5.4, 6.5, 20.59], [-2.57, 6.49, 20.61], [-3.97, 7.4, 20.96], [-1.15, 6.43, 21.63], [-1.15, 1.65, 22.14], [-2.78, 4.12, 22.19], [-1.27, 4.93, 22.51], [-2.58, 2.47, 22.65], [-3.99, 0.01, 22.61], [-1.17, 0.02, 22.73], [-5.42, 2.54, 22.67], [-4.03, 4.9, 23.13], [-0.0, 4.11, 23.44], [-4.01, 1.65, 23.08], [-4.02, 6.52, 23.81], [-1.14, 7.4, 24.43], [-5.39, 6.45, 24.79], [-2.76, 6.93, 24.96], [-0.29, 3.78, 25.11], [-4.09, 1.63, 24.78], [-1.29, 1.1, 25.42], [-0.02, 2.22, 25.68], [-2.95, 0.8, 25.72], [-11.27, 0.75, 6.6], [-14.2, 2.34, 7.22], [-15.24, 1.05, 6.74], [-12.57, 1.63, 7.07], [-14.65, 3.83, 6.88], [-16.76, 6.88, 7.09], [-13.89, 6.31, 7.45], [-15.16, 7.31, 7.7], [-12.39, 6.42, 8.21], [-12.43, 1.58, 8.89], [-14.18, 4.72, 8.19], [-12.49, 4.86, 8.89], [-13.95, 2.3, 9.04], [-15.26, 7.73, 9.37], [-12.38, 7.7, 9.38], [-16.67, 2.43, 9.38], [-15.37, 4.97, 9.5], [-11.26, 4.11, 9.82], [-15.24, 1.61, 9.9], [-15.22, 6.41, 10.45], [-12.4, 7.4, 11.06], [-16.62, 6.51, 11.48], [-13.82, 6.5, 11.45], [-11.54, 3.87, 11.55], [-15.31, 1.69, 11.62], [-12.5, 1.16, 11.93], [-11.23, 2.3, 12.2], [-11.23, 5.22, 12.58], [-14.04, 1.35, 12.75], [-14.04, 6.17, 13.13], [-15.31, 5.03, 13.4], [-12.5, 5.56, 13.71], [-14.35, 7.74, 13.78], [-16.62, 2.66, 13.89], [-13.82, 2.63, 13.91], [-15.2, 3.56, 14.32], [-12.39, 2.56, 14.9], [-12.39, 5.5, 15.44], [-14.04, 0.22, 15.47], [-12.5, 1.03, 15.71], [-13.82, 6.32, 16.0], [-15.2, 3.87, 16.02], [-12.39, 3.87, 16.02], [-16.62, 6.32, 16.04], [-15.31, 1.03, 16.32], [-11.23, 0.22, 16.57], [-15.2, 5.5, 16.6], [-15.2, 2.56, 17.14], [-12.39, 3.56, 17.72], [-16.62, 2.63, 18.13], [-13.82, 2.66, 18.15], [-11.54, 0.0, 18.26], [-15.31, 5.56, 18.33], [-12.5, 5.03, 18.64], [-11.23, 6.17, 18.91], [-11.23, 1.35, 19.29], [-14.04, 5.22, 19.46], [-14.04, 2.3, 19.84], [-15.31, 1.16, 20.11], [-12.5, 1.71, 20.41], [-14.34, 3.88, 20.51], [-16.62, 6.52, 20.59], [-13.81, 6.5, 20.61], [-15.19, 7.43, 21.01], [-12.38, 6.42, 21.6], [-12.39, 1.67, 22.14], [-14.03, 4.1, 22.21], [-12.5, 4.92, 22.49], [-13.83, 2.46, 22.73], [-15.22, 0.02, 22.69], [-12.38, 0.03, 22.65], [-16.63, 2.49, 22.78], [-15.29, 4.89, 23.11], [-11.22, 4.13, 23.42], [-15.23, 1.63, 23.29], [-15.25, 6.46, 23.84], [-12.36, 7.41, 24.32], [-16.64, 6.5, 24.79], [-13.91, 6.8, 24.88], [-11.55, 3.74, 25.05], [-15.36, 1.55, 25.07], [-12.55, 1.07, 25.31], [-11.32, 2.2, 25.66], [-14.13, 0.58, 25.79], [-10.17, 4.05, 50.98], [-10.18, 6.33, 49.42], [-12.28, 2.72, 49.59], [-10.17, 1.22, 47.65], [-12.29, 5.15, 47.74], [-10.18, 3.67, 45.85], [-12.28, 7.71, 45.95], [-10.18, 6.25, 44.12], [-12.28, 2.38, 44.12], [-10.18, 1.09, 42.34], [-12.28, 4.96, 42.34], [-10.18, 3.67, 40.56], [-12.28, 7.54, 40.56], [-10.18, 6.25, 38.78], [-12.28, 2.38, 38.78], [-10.18, 1.09, 37.0], [-12.28, 4.96, 37.0], [-10.18, 3.67, 35.22], [-12.28, 7.54, 35.22], [-10.18, 6.25, 33.44], [-12.28, 2.38, 33.44], [-10.16, 1.0, 31.75], [-12.33, 4.85, 31.54], [-10.1, 3.68, 29.84], [-12.03, 7.6, 29.7], [-10.02, 6.08, 28.26], [-11.79, 2.38, 27.97], [-12.29, 5.26, 26.49], [-14.38, 4.05, 50.98], [-14.39, 6.33, 49.42], [-16.49, 2.72, 49.59], [-14.38, 1.22, 47.65], [-16.5, 5.15, 47.74], [-14.39, 3.67, 45.85], [-16.49, 7.71, 45.95], [-14.39, 6.25, 44.12], [-16.49, 2.38, 44.12], [-14.39, 1.09, 42.34], [-16.49, 4.96, 42.34], [-14.39, 3.67, 40.56], [-16.49, 7.54, 40.56], [-14.39, 6.25, 38.78], [-16.49, 2.38, 38.78], [-14.39, 1.09, 37.0], [-16.49, 4.96, 37.0], [-14.39, 3.67, 35.22], [-16.49, 7.54, 35.22], [-14.39, 6.25, 33.44], [-16.49, 2.38, 33.44], [-14.38, 1.11, 31.66], [-16.48, 4.77, 31.45], [-14.38, 3.35, 29.83], [-16.68, 7.63, 29.78], [-14.38, 7.71, 27.93], [-16.8, 2.36, 28.05], [-16.32, 5.25, 26.66], [-1.75, 4.05, 50.98], [-1.76, 6.33, 49.42], [-3.86, 2.72, 49.59], [-1.75, 1.22, 47.65], [-3.87, 5.15, 47.74], [-1.76, 3.67, 45.85], [-3.86, 7.71, 45.95], [-1.76, 6.25, 44.12], [-3.86, 2.38, 44.12], [-1.76, 1.09, 42.34], [-3.86, 4.96, 42.34], [-1.76, 3.67, 40.56], [-3.86, 7.54, 40.56], [-1.76, 6.25, 38.78], [-3.86, 2.38, 38.78], [-1.76, 1.09, 37.0], [-3.86, 4.96, 37.0], [-1.76, 3.67, 35.22], [-3.86, 7.54, 35.22], [-1.76, 6.25, 33.44], [-3.86, 2.38, 33.44], [-1.85, 0.98, 31.67], [-3.94, 4.9, 31.67], [-1.82, 3.77, 29.76], [-3.96, 7.37, 29.95], [-1.8, 6.21, 28.21], [-4.18, 1.64, 27.57], [-4.2, 5.04, 26.36], [-5.96, 4.05, 50.98], [-5.97, 6.33, 49.42], [-8.07, 2.72, 49.59], [-5.96, 1.22, 47.65], [-8.08, 5.15, 47.74], [-5.97, 3.67, 45.85], [-8.07, 7.71, 45.95], [-5.97, 6.25, 44.12], [-8.07, 2.38, 44.12], [-5.97, 1.09, 42.34], [-8.07, 4.96, 42.34], [-5.97, 3.67, 40.56], [-8.07, 7.54, 40.56], [-5.97, 6.25, 38.78], [-8.07, 2.38, 38.78], [-5.97, 1.09, 37.0], [-8.07, 4.96, 37.0], [-5.97, 3.67, 35.22], [-8.07, 7.54, 35.22], [-5.97, 6.25, 33.44], [-8.07, 2.38, 33.44], [-5.94, 1.0, 31.76], [-7.96, 4.84, 31.75], [-6.01, 3.61, 30.03], [-8.09, 7.41, 29.95], [-6.2, 5.84, 28.2], [-8.19, 1.77, 27.96], [-7.99, 4.58, 26.2]], "largest_force_eV_per_A": 0.035}, "notes_on_the_results": {"warnings": ["Alone, the slab of Si₃N₄ has states deep in its gap, as a face that isn't fully reconstructed does. Its bare levels, the dipole and the work may therefore be far from a real surface's, and so may the line-up where the crystals hardly bond.", "PbSe's bare levels, and so the dipole, are those of its partly filled plane, and may be far from a real surface's. So may the line-up, where the crystals hardly bond.", "Spin–orbit coupling may close or invert PbSe's gap, so its edges may be out by a few tenths of an eV.", "The joined cell has rearranged, moving an atom of Se in PbSe by 1.5 Å, and another search could end elsewhere.", "The comparison with measurements had no search of the whole zone, and took every spin–orbit shift from r²SCAN, so it doesn't test how the edges of PbSe are found here."]}, "run_times": ["structure search with the learned potential PET-MAD and D3 (364 atoms): 1,277 s on 16 vCPUs (Intel Xeon).", "r²SCAN+rVV10 potentials and edges of a bulk crystal in our DFT code, 2 runs (2 to 28 atoms): 4 to 8 s each on 16 vCPUs (AMD EPYC).", "HSE06 band edges of a bulk crystal in our DFT code, 2 runs (2 to 28 atoms): 6 to 12 s each on 16 vCPUs (AMD EPYC).", "r²SCAN+rVV10 relaxation of a slab in our DFT code, 6 runs (112 to 364 atoms): 174 to 4,144 s each on 16 vCPUs (AMD EPYC).", "r²SCAN+rVV10 single point of a slab in our DFT code, 2 runs (364 atoms): 540 to 997 s each on 60 vCPUs (Intel Xeon).", "r²SCAN+rVV10 single point of a slab in our DFT code, 3 runs (112 to 252 atoms): 138 to 236 s each on 16 vCPUs (AMD EPYC).", "HSE06 band edges of Si₃N₄, at listed points and over the zone, in our DFT code (28 atoms): 23 s on 16 vCPUs (AMD EPYC).", "HSE06 band edges of PbSe, at listed points and over the zone, in our DFT code (2 atoms): 9 s on 16 vCPUs (Intel Xeon).", "HSE06 band edges of PbSe over the zone, without and with spin–orbit coupling, each started from r²SCAN, in our DFT code (2 atoms): 41 s on 16 vCPUs (Intel Xeon)."]}